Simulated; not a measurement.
{"title": "Diffusion of Os through W₂C, as an interstitial", "series": ["Guests in W₂C, between the sites", "Os in conducting carbides, between the sites"], "method": "Plane-wave PAW DFT in our DFT code, in a neutral periodic cell of the ideal crystal, of fixed size, at 0 K, with no zero-point energy or spin–orbit coupling. The learned potential PET-OMat-S 1.0 proposed starting structures, and gives none of the values. r²SCAN relaxed them with quicker settings: a 2×2×2 k-mesh, a smearing of 0.2 eV, coarser grids, larger cores for a host's late metals, and plane waves that fade out around 390 eV. r²SCAN's energies are single points at those structures, on a 6×6×6 mesh (interpolated from a coarser one) with that cutoff at 570 eV and a search for lower electronic and magnetic states, and are extrapolated from a smearing of 0.1 eV to none. PBEsol, RPBE and optB86b-vdW gave single points on the coarse mesh, with spin only where r²SCAN has moments and with those structures stretched to each one's own lattice, and take r²SCAN's correction for the mesh.", "search": "The potential found 29 forms and tried 93 paths between them. r²SCAN then made 33 relaxations, screened the saddles that could matter by single points, and made 18 climbing-image elastic bands, from bent starts. No saddle's vibrations were calculated. The search lets the guest push out a host atom that stays near, but adds no other defect to the ideal crystal. This is diffusion through the perfect lattice, while in a real film grain boundaries are often much faster.", "definitions": "The migration barrier is the highest saddle of the lowest path found on which the guest can travel without end, over the defect's lowest form. The highest saddle over the guest's own element is the solution energy plus the barrier. The guest comes from hexagonal close-packed Os. The host's formation energy takes its carbon from diamond. A relaxation volume is by how much the defect would swell the crystal at a fixed shape (which the bulk modulus also assumes), and directions are on the conventional cell's three axes.", "known_errors": "Interstitials' barriers in compounds haven't been checked against measurements. In tests, a final mesh 1.6 times as dense moved 9 barriers by 0.01 eV on average (0.4% of their size, and 0.03 eV at most), and 21 vacancies' formation energies by 0.03 eV on average (1.4% of their size, and 0.13 eV at most). Cells of twice the size moved 14 barriers by 0.09 eV on average (3.0% of their size, and 0.39 eV at most), and 12 vacancies' formation energies by 0.07 eV on average (2.3% of their size, and 0.29 eV at most). VASP in our DFT code's place moved 7 barriers by 0.01 eV on average (0.3% of their size, and 0.02 eV at most), and 4 vacancies' formation energies by 0.01 eV on average (0.3% of their size, and 0.02 eV at most). The search can miss a lower path or form. Of 53 routes that a test searched again, twice as hard and with other potentials, 4 ended with a saddle or a resting form over 0.1 eV lower, and 2 with one that much higher, by up to 23% of the barrier. ", "host": {"name": "W₂C", "structure": "ε-Fe₂N type, a hexagonal metal with half its octahedral holes filled", "space_group": "P-31m (162)", "r²SCAN lattice constants, Å": [5.226, 5.226, 4.745], "r²SCAN bulk modulus, GPa": 352, "supercell": "108 sites, at least 11.48 Å from their images", "formation energy, eV per atom": {"r²SCAN": -0.03, "PBEsol": -0.08, "RPBE": -0.05, "optB86b-vdW": -0.07}, "r²SCAN mean Bader charges, e": {"W": 0.89, "C": -1.78}, "r²SCAN chemical potentials, in eV from the pure elements'": {"W-rich": {"W": 0.0, "C": -0.08}, "C-rich": {"W": -0.04, "C": 0.0}}}, "values": {"migration barrier, eV": {"r²SCAN": 0.52, "PBEsol": 0.52, "RPBE": 0.49, "optB86b-vdW": 0.51}, "solution energy, eV": {"r²SCAN": 6.1, "PBEsol": 6.11, "RPBE": 6.01, "optB86b-vdW": 5.87}, "highest saddle over the guest's own element, eV": {"r²SCAN": 6.62, "PBEsol": 6.62, "RPBE": 6.5, "optB86b-vdW": 6.37}, "directions": "That barrier is for travel within the (0 0 1) plane or any equivalent.", "migration barrier in all three dimensions, eV": {"r²SCAN": 1.57, "PBEsol": 1.86, "RPBE": 1.52, "optB86b-vdW": 1.77}, "agreement": "r²SCAN, PBEsol, RPBE and optB86b-vdW put the migration barrier from 0.49 to 0.52 eV, a spread of 6% of r²SCAN's value."}, "rates": {"about": "Each is log₁₀ of a rate in s⁻¹, as ν exp(−E/kT) with that functional's energy. ν is 3.3 THz, the frequency in a sine-shaped well of the limiting hop's r²SCAN height, length and mass. That leaves out the entropy and the number of equivalent hops, which can add two or more decades, and an error of 0.1 eV is 0.75 decades at 400 °C.", "one interstitial's passages over the highest saddle": {"100 °C": {"r²SCAN": 5.5, "PBEsol": 5.5, "RPBE": 5.8, "optB86b-vdW": 5.7}, "400 °C": {"r²SCAN": 8.6, "PBEsol": 8.6, "RPBE": 8.8, "optB86b-vdW": 8.7}, "800 °C": {"r²SCAN": 10.1, "PBEsol": 10.1, "RPBE": 10.2, "optB86b-vdW": 10.1}}}, "the lowest form, in r²SCAN": {"form": "The guest lies off the sites, 1.83 Å from the nearest.", "guest's nearest atoms' distances, Å": {"C": [2.17, 2.17, 2.52], "W": [2.42, 2.42, 2.53, 2.54, 2.64, 2.64]}, "guest's Bader charge, e": -0.29, "guest's Bader volume, Å³": 14.6, "guest's moment, μB": 0.0, "relaxation volume, Å³": 15.5, "atoms around the guest (x y z from it, Å)": "C 0.00 -0.35 2.14; C -0.01 -0.35 -2.14; W 1.19 1.44 1.54; W -1.20 1.44 -1.54; C -0.01 2.52 0.00; W 2.07 -0.49 -1.38; W -2.08 -0.49 1.37; W -0.98 -2.09 -1.27; W 0.97 -2.10 1.27; C 2.65 1.08 0.01; C -2.66 1.08 -0.01; W 1.70 2.52 -1.18; W -1.71 2.52 1.18; C 2.64 -1.95 0.00; C -2.65 -1.95 0.00; C -0.01 -3.43 0.00"}, "the highest saddle, in r²SCAN": {"on a hop in which": "the guest moves 0.74 Å", "guest's nearest atoms' distances, Å": {"C": [2.23, 2.24, 2.56], "W": [2.36, 2.51, 2.57, 2.61, 2.8, 2.81, 2.83]}, "guest's Bader charge, e": -0.49, "guest's Bader volume, Å³": 15.6, "guest's moment, μB": 0.0, "relaxation volume, Å³": 16.0, "atoms around the guest (x y z from it, Å)": "C 1.19 0.37 -1.85; C -1.32 1.78 0.33; W -1.06 1.17 -1.75; W 0.49 -1.48 1.97; C -1.37 -1.13 -1.85; W 0.31 1.83 1.79; W 2.18 -1.29 -0.64; W -2.17 0.36 1.73; W -0.46 -2.70 -0.62; W 2.09 1.80 -0.63; C 1.28 -2.78 0.54; C 1.25 0.27 2.96; W 0.38 -1.21 -2.97; W -3.08 -1.19 -0.65; W 2.96 0.28 1.75; C -1.36 -1.22 2.94"}, "path": {"about": "Energies here are r²SCAN's with the quicker settings, over form A, which is the lowest with the final ones. These hops can be repeated without end, and each round advances the guest by 2.61 Å along [1 1 0] on average.", "forms": {"A": {"energy, eV": 0.0, "form": "The guest lies off the sites, 1.83 Å from the nearest."}, "B": {"energy, eV": 0.31, "form": "The guest lies off the sites, 2.1 Å from the nearest."}, "C": {"energy, eV": 0.44, "form": "The guest lies off the sites, 1.75 Å from the nearest."}, "D": {"energy, eV": 0.32, "form": "The guest lies off the sites, 1.12 Å from the nearest. Empty or shared site: W (1.1 Å from the guest). An atom of W (2.4 Å from the guest) lies off the sites, 2.16 Å from an atom of C."}, "E": {"energy, eV": 0.47, "form": "The guest lies off the sites, 0.75 Å from the nearest. Empty or shared site: W (0.7 Å from the guest). An atom of W (2.4 Å from the guest) lies off the sites, 2.16 Å from an atom of C."}}, "hops": [{"from": "B", "to": "C", "in which": "the guest moves 0.56 Å", "top, eV": 0.44}, {"from": "C", "to": "D", "in which": "an atom of W moves 0.76 Å and the guest moves 0.64 Å", "top, eV": 0.44}, {"from": "D", "to": "E", "in which": "the guest moves 0.74 Å", "top, eV": 0.56}, {"from": "E", "to": "D", "in which": "the guest moves 0.74 Å", "top, eV": 0.56}, {"from": "D", "to": "C", "in which": "an atom of W moves 0.76 Å and the guest moves 0.64 Å", "top, eV": 0.44}, {"from": "C", "to": "B", "in which": "the guest moves 0.56 Å", "top, eV": 0.44}]}, "run_times": ["r²SCAN relaxation of the perfect supercell, in our DFT code (108 atoms): 67 s on 16 vCPUs (AMD EPYC).", "r²SCAN single points at the full cutoff, on the fine mesh with a search for lower electronic states, and on the coarse mesh, in our DFT code (108 atoms): 456 s on 32 vCPUs (AMD EPYC).", "single points in PBEsol, RPBE, optB86b-vdW, in our DFT code (108 atoms): 149 s on 8 vCPUs (Intel Xeon).", "relaxations of a reference crystal or molecule in each functional, in our DFT code, 8 runs (1 to 9 atoms): 9 to 87 s each on 8 vCPUs (AMD EPYC, Intel Xeon).", "a search for forms and paths with the learned potential PET-OMat-S 1.0, which only proposes structures (109 atoms): 1,643 s on 8 vCPUs (AMD EPYC).", "a stretch of the search for the lowest path, which is many r²SCAN relaxations and elastic bands, in our DFT code (109 atoms): 418 s on one H100.", "r²SCAN single points at the full cutoff, on the fine mesh with a search for lower electronic states, and on the coarse mesh, in our DFT code, 6 runs (109 atoms): 35 to 52 s each on one H100.", "single points in PBEsol, RPBE, optB86b-vdW, in our DFT code (109 atoms): 33 s on one H100."]}